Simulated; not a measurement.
{"material": "Fm-3m Mg₂Si(111) on R3m InGaZnO₄(11-20)", "family": "junctions of semiconductors and insulators", "design": {"substrate": "InGaZnO4", "film": "Mg2Si", "fit": 1}, "method": "One abrupt interface between two stoichiometric slabs in vacuum, at 0 K, with the film strained to the substrate. Indices are on the axes of each space group's standard setting. Each crystal was relaxed beforehand in r²SCAN+rVV10 in VASP. The learned potential PET-MAD ranked its faces and endings, and with D3 chose the arrangement, and but for magnetic metals and some other magnets set the film's thinning and inner displacements and each slab's far face, which DFT holds as they are. r²SCAN+rVV10 in our DFT code (PAW, 480 eV, dipole correction) relaxed up to 6 Å on each side of the interface, and the same atoms of each slab alone, for up to three pairs of endings. The values are those of the pair with the highest work of separation less the cost of its two cuts, which is the potential's less what the bare slabs gain in DFT. Band edges are those of the unstrained bulk crystals in HSE06, plus any spin–orbit shift from r²SCAN in VASP, lined up by the atoms' potentials in each slab's middle, and followed to the interface along any field there.", "check_against_measurements": {"summary": "The valence offsets were compared with published measurements on 103 pairs, whatever face was measured, and the conduction offsets on 40, many of them derived from measured gaps. They were 0.91 and 0.93 eV off (root mean square). Half of the valence offsets were within 0.38 eV, but 19 missed by over 1 eV, and the worst by 3.9 eV. Sorted afterwards, those with a face that is said to be made neutral by a partly filled plane, or with a warning of a field, did no better than predicting no change, and those with a gap of over 6 eV were about 1.2 eV off. The work and the dipole are unchecked. About a fifth of the library was added after this comparison: most of its magnets, ordered alloys and semimetals, every crystal of over 24 atoms, and those with Pr, Nd or a noble gas.", "properties": {"valence offset": {"bar": "missed, with a mean error in a change of 0.92 eV, against a bar of 0.35 and 1.76 for predicting no change", "least_change_taken_as_resolved": "0.95 eV"}, "conduction offset": {"bar": "missed, with a mean error in a change of 0.70 eV, against a bar of 0.35 and 1.42 for predicting no change", "least_change_taken_as_resolved": "0.95 eV"}}}, "known_limit": "Our DFT code often warns that a k-mesh, which is shifted off Γ, lacks the crystal's symmetry. For 107 bulk crystals with that warning, the HSE06 gaps were within 0.1 eV of VASP's. Its effect on the slabs is untested.", "warnings": ["InGaZnO₄ is a small ordered cell, which stands for a crystal whose mixed atoms are usually disordered. Its gap and band edges may differ from a random one's by a few tenths of an eV.", "Nothing tests how far the two crystals would react in time, or whether this interface could be grown. Other faces, endings or oxygen contents can give very different values."], "caution": "Some of these results are doubtful; see the notes after them.", "substrate": {"formula": "InGaZnO4", "space_group": "R3m", "lattice_lengths_A": [3.31, 3.31, 25.721], "face": "(11-20)", "cells_in_the_ending": 1, "outer_planes_before_relaxing": "InGaZnO₄, InGaZnO₄ at 1.7 Å", "on_the_relaxed_bare_face": "each element's outermost atom lies at a depth of 0.0 Å for O, 0.3 Å for In, 0.3 Å for Ga and 0.4 Å for Zn", "hse06_gap_eV": 2.99, "r2scan_rvv10_gap_without_spin_orbit_coupling_eV": 1.71, "spin_orbit_coupling_included": true, "bare_ionisation_energy_eV": 7.15, "bare_electron_affinity_eV": 4.16}, "film": {"formula": "Mg2Si", "space_group": "Fm-3m", "lattice_lengths_A": [6.322, 6.322, 6.322], "face": "(111)", "cells_in_the_ending": 1, "outer_planes_before_relaxing": "Mg, Si at 0.9 Å, Mg at 1.8 Å", "on_the_relaxed_bare_face": "each element's outermost atom lies at a depth of 0.0 Å for Mg and 0.7 Å for Si", "note": "The lattice lengths are the unstrained crystal's, and the bare levels the strained film's.", "hse06_gap_eV": 0.54, "r2scan_rvv10_gap_without_spin_orbit_coupling_eV": 0.4, "spin_orbit_coupling_included": false, "bare_ionisation_energy_eV": 3.14, "bare_electron_affinity_eV": 2.61}, "fit": "6 cells of Mg₂Si(111) on 2 of InGaZnO₄(11-20), with [01-1] along [1-10-1], in 98.3 Å² and 280 atoms; the film is strained by −1.1% and −4.3% in the plane and +1.5% along its normal", "values": {"valence_offset_eV": 2.88, "conduction_offset_eV": 0.43, "work_of_separation_J_per_m2": 1.78, "shortest_distance_across_A": 1.95, "interface_dipole_eV": -1.13, "alignment": "staggered (type II), with the lower conduction edge in InGaZnO₄ and the higher valence edge in Mg₂Si"}, "standard_errors": {"valence_offset_eV": 0.2, "conduction_offset_eV": 0.2, "interface_dipole_eV": 0.2}, "definitions": {"valence_offset_eV": "The film's valence edge less the substrate's.", "conduction_offset_eV": "The film's conduction edge less the substrate's.", "work_of_separation_J_per_m2": "The energy to part the interface into two relaxed slabs, with the film still strained.", "shortest_distance_across_A": "The shortest distance between an atom of the substrate and one of the film.", "interface_dipole_eV": "How far joining raises the film's levels against the substrate's, from where a common vacuum level puts them.", "standard_errors": "Rough allowances for tied endings, a field in a slab, charge in r²SCAN's bands or a semimetal's gap on the k-mesh. They aren't statistical, and leave out the method's own error."}, "search": ["the learned potential PET-MAD, with D3's dispersion, relaxed 32 placings, and has a work of separation of 1.89 J/m² for this one", "InGaZnO₄ ends, before relaxing and in one cell of its face, in InGaZnO₄, InGaZnO₄ at 1.7 Å", "Mg₂Si ends, before relaxing and in one cell of its face, in Mg, Si at 0.9 Å, Mg at 1.8 Å"], "other_endings": [], "bonding": "shortest distance across 1.95 Å (Mg–O, the film's atom first); contacts within 1.17 times their covalent radii and 0.7 Å of both atoms' shortest: Mg–O 8.1 per nm² at 1.95–2.17 Å, Mg–Ga 1.0 per nm² at 2.56 Å, Mg–Zn 1.0 per nm² at 2.66 Å, Si–Ga 1.0 per nm² at 2.67 Å, Si–In 2.0 per nm² at 2.68–2.86 Å, Mg–In 1.0 per nm² at 2.77 Å", "structure": {"cell_A": [[1.911, 8.574, 0.0], [-11.466, 0.0, 0.0], [0.0, 0.0, 56.0]], "symbols": "Zn In Ga O O O O Zn In Ga O O O O Zn In Ga O O O O Zn In Ga O O O O Zn In Ga O O O O Zn In Ga O O O O Zn In Ga O O O O Zn In Ga O O O O Zn In Ga O O O O Zn In Ga O O O O Zn In Ga O O O O Zn In Ga O O O O Zn In Ga O O O O Zn In Ga O O O O Zn In Ga O O O O Zn In Ga O O O O Zn In Ga O O O O Zn In Ga O O O O Zn In Ga O O O O Zn In Ga O O O O Zn In Ga O O O O Zn In Ga O O O O Mg Si Mg Mg Si Mg Mg Si Mg Mg Si Mg Mg Si Mg Mg Si Mg Mg Si Mg Mg Si Mg Mg Si Mg Mg Si Mg Mg Si Mg Mg Si Mg Mg Si Mg Mg Si Mg Mg Si Mg Mg Si Mg Mg Si Mg Mg Si Mg Mg Si Mg Mg Si Mg Mg Si Mg Mg Si Mg Mg Si Mg Mg Si Mg Mg Si Mg Mg Si Mg Mg Si Mg Mg Si Mg Mg Si Mg Mg Si Mg Mg Si Mg Mg Si Mg Mg Si Mg Mg Si Mg Mg Si Mg Mg Si Mg Mg Si Mg Mg Si Mg Mg Si Mg Mg Si Mg Mg Si Mg Mg Si Mg", "substrate_atoms": 154, "positions_from_the_learned_potential_A": [[-11.1, 0.28, 7.22], [-3.8, 3.44, 7.11], [-2.1, 6.02, 7.13], [-3.95, 5.73, 7.0], [-1.9, 7.83, 6.89], [-1.84, 4.18, 6.86], [0.31, 2.14, 6.97], [-0.9, 8.57, 8.51], [-0.93, 3.05, 8.53], [0.92, 6.09, 8.61], [-0.96, 6.1, 8.67], [1.03, 8.07, 8.49], [-4.85, 4.14, 8.84], [-2.82, 2.0, 8.53], [-9.53, 8.55, 10.28], [-3.82, 2.96, 10.28], [-1.92, 6.05, 10.29], [-3.82, 6.18, 10.26], [-1.86, 8.07, 10.22], [-1.95, 4.1, 10.25], [-0.02, 1.94, 10.26], [-2.87, 0.01, 11.91], [-0.96, 3.03, 11.91], [0.96, 6.06, 11.91], [-0.96, 6.07, 11.91], [0.96, 8.02, 11.91], [-4.78, 4.11, 11.91], [-2.87, 1.97, 11.91], [-0.0, 0.01, 13.57], [-3.82, 3.03, 13.57], [-1.91, 6.06, 13.57], [-3.82, 6.07, 13.57], [-1.91, 8.02, 13.57], [-1.91, 4.11, 13.57], [0.0, 1.97, 13.57], [-2.87, 0.01, 15.22], [-0.96, 3.03, 15.22], [0.96, 6.06, 15.22], [-0.96, 6.07, 15.22], [0.96, 8.02, 15.22], [-4.78, 4.11, 15.22], [-2.87, 1.97, 15.22], [-0.0, 0.01, 16.88], [-3.82, 3.03, 16.88], [-1.91, 6.06, 16.88], [-3.82, 6.07, 16.88], [-1.91, 8.02, 16.88], [-1.91, 4.11, 16.88], [0.0, 1.97, 16.88], [-2.87, 0.01, 18.53], [-0.96, 3.03, 18.53], [0.96, 6.06, 18.53], [-0.96, 6.07, 18.53], [0.96, 8.02, 18.53], [-4.78, 4.11, 18.53], [-2.87, 1.97, 18.53], [-0.01, 0.04, 20.17], [-3.79, 3.09, 20.16], [-1.91, 6.06, 20.17], [-3.82, 6.04, 20.19], [-1.91, 8.03, 20.19], [-1.87, 4.13, 20.23], [-0.01, 2.0, 20.23], [-0.87, 8.56, 21.79], [-0.96, 3.11, 21.93], [0.96, 6.08, 21.82], [-0.94, 6.17, 21.86], [1.04, 8.04, 21.89], [-4.7, 4.06, 21.92], [-2.77, 1.95, 21.77], [-9.3, 8.4, 23.51], [-3.74, 2.74, 23.43], [-1.91, 6.28, 23.48], [-3.83, 6.28, 23.52], [-1.98, 8.27, 23.44], [-2.09, 4.25, 23.53], [0.07, 1.83, 23.41], [-5.37, 0.28, 7.22], [-9.53, 3.44, 7.11], [-7.84, 6.02, 7.13], [-9.68, 5.73, 7.0], [-7.63, 7.83, 6.89], [-7.58, 4.18, 6.86], [-5.42, 2.14, 6.97], [-6.64, 8.57, 8.51], [-6.66, 3.05, 8.53], [-4.81, 6.09, 8.61], [-6.7, 6.1, 8.67], [-4.71, 8.07, 8.49], [0.88, 4.14, 8.84], [-8.55, 2.0, 8.53], [-3.8, 8.55, 10.28], [-9.55, 2.96, 10.28], [-7.65, 6.05, 10.29], [-9.55, 6.18, 10.26], [-7.6, 8.07, 10.22], [-7.68, 4.1, 10.25], [-5.75, 1.94, 10.26], [-8.6, 0.01, 11.91], [-6.69, 3.03, 11.91], [-4.78, 6.06, 11.91], [-6.69, 6.07, 11.91], [-4.78, 8.02, 11.91], [-10.51, 4.11, 11.91], [-8.6, 1.97, 11.91], [-5.73, 0.01, 13.57], [-9.55, 3.03, 13.57], [-7.64, 6.06, 13.57], [-9.55, 6.07, 13.57], [-7.64, 8.02, 13.57], [-7.64, 4.11, 13.57], [-5.73, 1.97, 13.57], [-8.6, 0.01, 15.22], [-6.69, 3.03, 15.22], [-4.78, 6.06, 15.22], [-6.69, 6.07, 15.22], [-4.78, 8.02, 15.22], [-10.51, 4.11, 15.22], [-8.6, 1.97, 15.22], [-5.73, 0.01, 16.88], [-9.55, 3.03, 16.88], [-7.64, 6.06, 16.88], [-9.55, 6.07, 16.88], [-7.64, 8.02, 16.88], [-7.64, 4.11, 16.88], [-5.73, 1.97, 16.88], [-8.6, 0.01, 18.53], [-6.69, 3.03, 18.53], [-4.78, 6.06, 18.53], [-6.69, 6.07, 18.53], [-4.78, 8.02, 18.53], [-10.51, 4.11, 18.53], [-8.6, 1.97, 18.53], [-5.71, 0.01, 20.14], [-9.58, 3.02, 20.18], [-7.65, 6.04, 20.14], [-9.56, 6.05, 20.19], [-7.66, 8.02, 20.2], [-7.69, 4.08, 20.17], [-5.7, 1.98, 20.18], [-8.59, 0.03, 21.78], [-6.66, 3.07, 21.77], [-4.72, 6.01, 21.87], [-6.64, 5.92, 21.73], [-4.82, 8.02, 21.76], [-10.53, 4.12, 21.9], [-8.62, 1.98, 21.92], [-3.99, 8.57, 23.4], [-9.61, 3.08, 23.52], [-7.67, 5.91, 23.3], [-9.55, 6.1, 23.45], [-7.35, 7.76, 23.5], [-7.64, 4.07, 23.46], [-5.75, 2.01, 23.43], [-9.19, 1.28, 49.14], [-8.97, 7.96, 48.38], [-0.16, 1.77, 47.38], [-8.99, 7.94, 45.6], [-0.16, 1.76, 44.64], [-9.18, 1.29, 43.72], [-0.17, 1.75, 41.9], [-9.19, 1.28, 40.96], [-8.97, 7.96, 40.02], [-9.19, 1.28, 38.19], [-8.97, 7.95, 37.25], [-0.15, 1.77, 36.31], [-8.98, 7.95, 34.49], [-0.16, 1.76, 33.55], [-9.18, 1.29, 32.61], [-0.17, 1.75, 30.78], [-9.17, 1.29, 29.87], [-8.96, 7.99, 28.9], [-9.1, 1.32, 27.07], [-9.0, 8.06, 26.25], [-0.31, 1.86, 25.32], [-5.05, 2.71, 49.14], [-6.74, 0.81, 48.38], [-7.48, 3.2, 47.38], [-6.76, 0.8, 45.6], [-7.49, 3.19, 44.64], [-5.04, 2.72, 43.72], [-7.5, 3.18, 41.9], [-5.05, 2.71, 40.96], [-6.74, 0.82, 40.02], [-5.05, 2.71, 38.19], [-6.74, 0.81, 37.25], [-7.48, 3.2, 36.31], [-6.75, 0.8, 34.49], [-7.49, 3.19, 33.55], [-5.04, 2.72, 32.61], [-7.5, 3.18, 30.78], [-5.06, 2.72, 29.89], [-6.72, 0.78, 28.91], [-5.1, 2.77, 27.19], [-6.63, 0.74, 26.21], [-6.76, 3.03, 24.86], [-0.91, 4.14, 49.14], [-2.6, 2.24, 48.38], [-3.34, 4.63, 47.38], [-2.62, 2.23, 45.6], [-3.35, 4.62, 44.64], [-0.9, 4.15, 43.72], [-3.36, 4.61, 41.9], [-0.91, 4.14, 40.96], [-2.6, 2.24, 40.02], [-0.91, 4.13, 38.19], [-2.6, 2.24, 37.25], [-3.34, 4.63, 36.31], [-2.61, 2.23, 34.49], [-3.35, 4.62, 33.55], [-0.9, 4.15, 32.61], [-3.36, 4.61, 30.78], [-0.9, 4.12, 29.84], [-2.64, 2.26, 28.91], [-0.92, 4.13, 27.06], [-2.73, 2.33, 26.15], [-3.43, 4.94, 25.07], [-8.23, 5.57, 49.14], [-9.93, 3.67, 48.38], [0.8, 6.06, 47.38], [-9.94, 3.66, 45.6], [0.79, 6.05, 44.64], [-8.22, 5.58, 43.72], [0.79, 6.04, 41.9], [-8.23, 5.57, 40.96], [-9.92, 3.67, 40.02], [-8.24, 5.56, 38.19], [-9.93, 3.67, 37.25], [0.8, 6.06, 36.31], [-9.94, 3.66, 34.49], [0.79, 6.05, 33.55], [-8.22, 5.58, 32.61], [0.79, 6.04, 30.78], [-8.24, 5.58, 29.86], [-9.9, 3.66, 28.89], [-8.2, 5.57, 27.06], [-9.88, 3.65, 26.15], [0.98, 6.07, 25.19], [-4.09, 7.0, 49.14], [-5.78, 5.1, 48.38], [-6.52, 7.48, 47.38], [-5.8, 5.09, 45.6], [-6.53, 7.47, 44.64], [-4.08, 7.01, 43.72], [-6.54, 7.47, 41.9], [-4.09, 7.0, 40.96], [-5.78, 5.1, 40.02], [-4.1, 6.99, 38.19], [-5.79, 5.1, 37.25], [-6.52, 7.48, 36.31], [-5.8, 5.09, 34.49], [-6.53, 7.48, 33.55], [-4.08, 7.01, 32.61], [-6.54, 7.47, 30.78], [-4.06, 6.99, 29.89], [-5.79, 5.14, 28.9], [-4.04, 6.97, 27.13], [-5.79, 5.17, 26.2], [-6.52, 7.65, 25.28], [0.05, 8.43, 49.14], [-1.64, 6.53, 48.38], [-4.3, 0.34, 47.38], [-1.66, 6.51, 45.6], [-4.3, 0.33, 44.64], [0.06, 8.44, 43.72], [-4.31, 0.32, 41.9], [0.05, 8.43, 40.96], [-1.64, 6.53, 40.02], [0.04, 8.42, 38.19], [-1.65, 6.52, 37.25], [-4.29, 0.34, 36.31], [-1.66, 6.52, 34.49], [-4.3, 0.33, 33.55], [0.06, 8.44, 32.61], [-4.31, 0.32, 30.78], [0.04, 8.44, 29.88], [-1.6, 6.52, 28.92], [0.06, 8.45, 27.14], [-1.5, 6.48, 26.17], [-4.08, 0.25, 25.33]], "relaxed_positions_A": [[-11.1, 0.28, 7.22], [-3.8, 3.44, 7.11], [-2.1, 6.02, 7.13], [-3.95, 5.73, 7.0], [-1.9, 7.83, 6.89], [-1.84, 4.18, 6.86], [0.31, 2.14, 6.97], [-0.9, 8.57, 8.51], [-0.93, 3.05, 8.53], [0.92, 6.09, 8.61], [-0.96, 6.1, 8.67], [1.03, 8.07, 8.49], [-4.85, 4.14, 8.84], [-2.82, 2.0, 8.53], [-9.53, 8.55, 10.28], [-3.82, 2.96, 10.28], [-1.92, 6.05, 10.29], [-3.82, 6.18, 10.26], [-1.86, 8.07, 10.22], [-1.95, 4.1, 10.25], [-0.02, 1.94, 10.26], [-2.87, 0.01, 11.91], [-0.96, 3.03, 11.91], [0.96, 6.06, 11.91], [-0.96, 6.07, 11.91], [0.96, 8.02, 11.91], [-4.78, 4.11, 11.91], [-2.87, 1.97, 11.91], [0.0, 0.01, 13.57], [-3.82, 3.03, 13.57], [-1.91, 6.06, 13.57], [-3.82, 6.07, 13.57], [-1.91, 8.02, 13.57], [-1.91, 4.11, 13.57], [0.0, 1.97, 13.57], [-2.87, 0.01, 15.22], [-0.96, 3.03, 15.22], [0.96, 6.06, 15.22], [-0.96, 6.07, 15.22], [0.96, 8.02, 15.22], [-4.78, 4.11, 15.22], [-2.87, 1.97, 15.22], [0.0, 0.01, 16.88], [-3.82, 3.03, 16.88], [-1.91, 6.06, 16.88], [-3.82, 6.07, 16.88], [-1.91, 8.02, 16.88], [-1.91, 4.11, 16.88], [0.0, 1.97, 16.88], [-2.87, 0.01, 18.53], [-0.96, 3.03, 18.53], [0.96, 6.06, 18.53], [-0.96, 6.07, 18.53], [0.96, 8.02, 18.53], [-4.78, 4.11, 18.53], [-2.87, 1.97, 18.53], [-0.01, 0.05, 20.19], [-3.79, 3.08, 20.18], [-1.91, 6.06, 20.19], [-3.82, 6.04, 20.18], [-1.91, 8.02, 20.17], [-1.87, 4.13, 20.21], [-0.02, 2.01, 20.21], [-0.88, 8.55, 21.8], [-0.97, 3.1, 21.94], [0.96, 6.08, 21.82], [-0.94, 6.18, 21.85], [1.04, 8.03, 21.88], [-4.69, 4.05, 21.91], [-2.78, 1.94, 21.76], [-9.32, 8.39, 23.53], [-3.73, 2.69, 23.45], [-1.9, 6.28, 23.5], [-3.83, 6.28, 23.5], [-1.98, 8.27, 23.44], [-2.09, 4.26, 23.5], [0.06, 1.82, 23.38], [-5.37, 0.28, 7.22], [-9.53, 3.44, 7.11], [-7.84, 6.02, 7.13], [-9.68, 5.73, 7.0], [-7.63, 7.83, 6.89], [-7.58, 4.18, 6.86], [-5.42, 2.14, 6.97], [-6.64, 8.57, 8.51], [-6.66, 3.05, 8.53], [-4.81, 6.09, 8.61], [-6.7, 6.1, 8.67], [-4.71, 8.07, 8.49], [0.88, 4.14, 8.84], [-8.55, 2.0, 8.53], [-3.8, 8.55, 10.28], [-9.55, 2.96, 10.28], [-7.65, 6.05, 10.29], [-9.55, 6.18, 10.26], [-7.6, 8.07, 10.22], [-7.68, 4.1, 10.25], [-5.75, 1.94, 10.26], [-8.6, 0.01, 11.91], [-6.69, 3.03, 11.91], [-4.78, 6.06, 11.91], [-6.69, 6.07, 11.91], [-4.78, 8.02, 11.91], [-10.51, 4.11, 11.91], [-8.6, 1.97, 11.91], [-5.73, 0.01, 13.57], [-9.55, 3.03, 13.57], [-7.64, 6.06, 13.57], [-9.55, 6.07, 13.57], [-7.64, 8.02, 13.57], [-7.64, 4.11, 13.57], [-5.73, 1.97, 13.57], [-8.6, 0.01, 15.22], [-6.69, 3.03, 15.22], [-4.78, 6.06, 15.22], [-6.69, 6.07, 15.22], [-4.78, 8.02, 15.22], [-10.51, 4.11, 15.22], [-8.6, 1.97, 15.22], [-5.73, 0.01, 16.88], [-9.55, 3.03, 16.88], [-7.64, 6.06, 16.88], [-9.55, 6.07, 16.88], [-7.64, 8.02, 16.88], [-7.64, 4.11, 16.88], [-5.73, 1.97, 16.88], [-8.6, 0.01, 18.53], [-6.69, 3.03, 18.53], [-4.78, 6.06, 18.53], [-6.69, 6.07, 18.53], [-4.78, 8.02, 18.53], [-10.51, 4.11, 18.53], [-8.6, 1.97, 18.53], [-5.71, 0.02, 20.16], [-9.58, 3.02, 20.2], [-7.65, 6.04, 20.15], [-9.56, 6.05, 20.18], [-7.66, 8.02, 20.19], [-7.69, 4.08, 20.15], [-5.7, 1.99, 20.16], [-8.59, 0.03, 21.79], [-6.66, 3.06, 21.77], [-4.73, 6.01, 21.87], [-6.64, 5.92, 21.72], [-4.82, 8.02, 21.75], [-10.54, 4.12, 21.88], [-8.62, 1.99, 21.9], [-4.02, 8.55, 23.43], [-9.62, 3.09, 23.53], [-7.65, 5.9, 23.32], [-9.54, 6.1, 23.44], [-7.35, 7.77, 23.49], [-7.63, 4.06, 23.44], [-5.76, 1.99, 23.41], [-9.2, 1.27, 49.16], [-8.98, 7.95, 48.4], [-0.17, 1.76, 47.39], [-9.0, 7.94, 45.61], [-0.18, 1.75, 44.66], [-9.19, 1.28, 43.74], [-0.18, 1.75, 41.91], [-9.2, 1.28, 40.97], [-8.98, 7.95, 40.03], [-9.21, 1.27, 38.21], [-8.99, 7.95, 37.27], [-0.17, 1.76, 36.33], [-8.99, 7.94, 34.51], [-0.17, 1.75, 33.57], [-9.19, 1.28, 32.63], [-0.18, 1.75, 30.8], [-9.18, 1.28, 29.87], [-8.98, 7.99, 28.92], [-9.11, 1.32, 27.06], [-9.01, 8.07, 26.23], [-0.32, 1.87, 25.29], [-5.06, 2.7, 49.16], [-6.75, 0.81, 48.4], [-7.49, 3.19, 47.39], [-6.77, 0.79, 45.61], [-7.5, 3.18, 44.66], [-5.05, 2.71, 43.74], [-7.51, 3.17, 41.91], [-5.06, 2.71, 40.97], [-6.75, 0.81, 40.03], [-5.07, 2.7, 38.21], [-6.76, 0.8, 37.27], [-7.49, 3.19, 36.33], [-6.76, 0.79, 34.51], [-7.5, 3.18, 33.57], [-5.05, 2.71, 32.63], [-7.51, 3.17, 30.8], [-5.08, 2.72, 29.89], [-6.73, 0.77, 28.93], [-5.11, 2.76, 27.17], [-6.63, 0.73, 26.18], [-6.77, 3.01, 24.85], [-0.92, 4.13, 49.16], [-2.61, 2.24, 48.4], [-3.35, 4.62, 47.39], [-2.63, 2.22, 45.61], [-3.36, 4.61, 44.66], [-0.91, 4.14, 43.74], [-3.37, 4.6, 41.91], [-0.92, 4.13, 40.97], [-2.61, 2.24, 40.03], [-0.93, 4.13, 38.21], [-2.62, 2.23, 37.27], [-3.35, 4.62, 36.33], [-2.62, 2.22, 34.51], [-3.36, 4.61, 33.57], [-0.91, 4.14, 32.63], [-3.37, 4.6, 30.8], [-0.91, 4.11, 29.83], [-2.66, 2.25, 28.94], [-0.93, 4.12, 27.04], [-2.75, 2.33, 26.11], [-3.45, 4.94, 25.05], [-8.25, 5.56, 49.16], [-9.94, 3.66, 48.4], [0.79, 6.05, 47.39], [-9.95, 3.65, 45.61], [0.78, 6.04, 44.66], [-8.23, 5.57, 43.74], [0.77, 6.03, 41.91], [-8.24, 5.56, 40.97], [-9.93, 3.67, 40.03], [-8.25, 5.56, 38.21], [-9.94, 3.66, 37.27], [0.79, 6.05, 36.33], [-9.95, 3.65, 34.51], [0.78, 6.04, 33.57], [-8.23, 5.57, 32.63], [0.77, 6.03, 30.8], [-8.26, 5.58, 29.86], [-9.91, 3.65, 28.92], [-8.22, 5.57, 27.06], [-9.89, 3.64, 26.13], [1.0, 6.06, 25.2], [-4.11, 6.99, 49.16], [-5.8, 5.09, 48.4], [-6.54, 7.48, 47.39], [-5.81, 5.08, 45.61], [-6.55, 7.47, 44.66], [-4.09, 7.0, 43.74], [-6.55, 7.46, 41.91], [-4.1, 6.99, 40.97], [-5.79, 5.09, 40.03], [-4.11, 6.98, 38.21], [-5.8, 5.09, 37.27], [-6.54, 7.48, 36.33], [-5.81, 5.08, 34.51], [-6.54, 7.47, 33.57], [-4.09, 7.0, 32.63], [-6.55, 7.46, 30.8], [-4.07, 6.98, 29.88], [-5.81, 5.13, 28.92], [-4.05, 6.96, 27.12], [-5.81, 5.18, 26.16], [-6.53, 7.67, 25.28], [0.03, 8.42, 49.16], [-1.66, 6.52, 48.4], [-4.31, 0.33, 47.39], [-1.67, 6.51, 45.61], [-4.32, 0.32, 44.66], [0.05, 8.43, 43.74], [-4.32, 0.32, 41.91], [0.04, 8.42, 40.97], [-1.65, 6.52, 40.03], [0.03, 8.41, 38.21], [-1.66, 6.52, 37.27], [-4.31, 0.33, 36.33], [-1.67, 6.51, 34.51], [-4.32, 0.32, 33.57], [0.05, 8.43, 32.63], [-4.32, 0.32, 30.8], [0.02, 8.44, 29.87], [-1.61, 6.5, 28.94], [0.05, 8.44, 27.13], [-1.49, 6.46, 26.14], [-4.1, 0.24, 25.33]], "largest_force_eV_per_A": 0.011}, "notes_on_the_results": {"warnings": ["In r²SCAN's narrower gaps the two crystals' bands overlap, so charge that passes between them may make the offsets too small."]}, "run_times": ["structure search with the learned potential PET-MAD and D3 (280 atoms): 575 s on 16 vCPUs (Intel Xeon).", "r²SCAN+rVV10 potentials and edges of a bulk crystal in our DFT code, 2 runs (3 to 7 atoms): 5 to 7 s each on 16 vCPUs (AMD EPYC).", "HSE06 band edges of a bulk crystal in our DFT code, 2 runs (3 to 7 atoms): 7 to 10 s each on 16 vCPUs (AMD EPYC).", "r²SCAN+rVV10 relaxation of a slab in our DFT code, 3 runs (126 to 280 atoms): 121 to 934 s each on 16 vCPUs (AMD EPYC, Intel Xeon).", "r²SCAN+rVV10 single point of a slab in our DFT code, 3 runs (126 to 280 atoms): 112 to 552 s each on 16 vCPUs (AMD EPYC)."]}